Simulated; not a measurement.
{"reaction": "Ru(dmpd)2 + Al(CH3)3 → Ru(dmpd)(CH3) + Al(dmpd)(CH3)2", "what": "Exchange of ligands in the gas: dmpd on Ru changes places with CH3 on the Al of Al(CH3)3.", "abbreviations": {"dmpd": "2,4-dimethylpentadienyl, C7H11"}, "about": "One reaction of two uncharged molecules in the gas. The first is a precursor for atomic layer or chemical vapour deposition, a fragment of one or the product of its earlier exchanges, and the other a co-reactant, etchant, by-product or radical that it may meet. Such reactions run where doses overlap, and are only analogues of those on a surface. The reaction was listed by rule, so the same pair may react faster in another way, and its molecules may never have been made. Each is taken as a monomer, though some, such as BH3 and many of Al's, dimerise. Formulas show which atoms are joined, and no multiple bonds.", "method": {"program": "PySCF 2.15.1, in Gaussian basis sets with density fitting. Elements beyond Kr have scalar-relativistic core potentials, and lighter ones no relativity.", "search": "The learned potential OrbMol-v2 searched each molecule's shapes, conformers and spins. It sought the path from random guesses with the bonds half made, and by drawing the free molecules together, and followed each saddle down on both sides. Isomers of one complex are taken to interconvert freely.", "structures": "The lowest few forms of each molecule and the lowest path's saddles were relaxed in ωB97X-D3(BJ), in def2-TZVP with def2-SVP on C and H. So were that path's intermediates, and the reactants' complex and the deepest one where the potential binds them by over 34 kJ/mol, in one whole spin. That functional also gave the harmonic vibrations (by finite differences), the dipoles, the Mayer bond orders and the Hirshfeld charges, whose free atoms are spherical, spin-restricted Hartree–Fock ones.", "energies": "Single points on those structures in def2-TZVPD, with no counterpoise correction. ωB97M-V is the main method, and each molecule has the spin that is lowest in it. Open shells are unrestricted, and so is a singlet saddle, pair's complex or molecule with a partly filled d shell, where ωB97X-D3(BJ) finds that lower. Those states were tested for stability only in that functional, from which the others start. The d⁰ molecules of Cr, Ru and Os were tested too, unless a doubt says otherwise, but are taken as open shells only where all four functionals prefer that by 8 kJ/mol or more, since exact exchange favours it. Other singlet molecules are restricted and untested. r²SCAN has no exact exchange, and usually puts barriers too low. Spin–orbit coupling is left out, but for the levels of free O, OH and halogen atoms, which are from separate first-order PBE0 runs in our DFT code.", "thermal_terms": "Ideal gases at 1 bar, of rigid rotors with unscaled harmonic vibrations, each in one conformer. The entropy of modes under about 100 cm⁻¹ is damped by Grimme's formula. All the methods share these terms.", "rates": "Transition-state theory from the free reactants over each saddle, with Eckart's tunnelling. That is in series with their meeting, as hard spheres 5 Å across, and with the products' parting, by detailed balance with such a meeting (or for a single product, with its falling apart at kT/h). They're forward rates, in the limit of high pressure, with any complex in a steady state. An error of 10 kJ/mol changes one eightfold at 300 °C. The shared entropies' error can be tenfold too, and isn't in the spread."}, "known_errors": ["Against measurements on small molecules, ωB97M-V missed three of our five marks. Its reaction enthalpies are off by 7 kJ/mol on average (8%) in 27 cases with no transition metal, which passed, and by 20 (24%) in 14 with one, which missed. Its 16 rates of abstraction are off threefold on average, which passed. Its 12 other rates are off twentyfold, and their changes between like cases by 106%, which missed. The worst are its only two of transition metals: Ti(NMe2)4 with NH3 is ten million times too slow, for no known reason, and Fe(CO)4 with H2, which changes spin, 20,000 times too fast. Its 20 activation energies are off by 7 kJ/mol (42%), which missed. In that order CCSD(T), which lacks that Ti case, is off by 6%, 16%, elevenfold, eightfold and 21%. Four more cases have no calculated rate. Nearly all the rates are of silanes and germanes, and none is of Mo, W, Ru, Rh or Ir, nor of an exchange between centres, a silylation, an addition to an oxo or a transfer of O.", "In 47 random cases with a rate, most of them small, a separate search from other random starts gave one over ten times higher in 1 (2%), by 300,000 times, and over ten times lower in 2.", "DFT refines only the potential's lowest saddle for a stage, unless that fails. "], "molecules": {"Ru(dmpd)2": {"spin": "singlet", "reacting_bonds": ["Ru–C 2.15 Å, order 0.51; summed over that group's 5 donor atoms, 2.79"], "charges_e": ["Ru +0.38"], "dipole_D": 2.13, "symmetry_number": 2}, "Al(CH3)3": {"spin": "singlet", "reacting_bonds": ["Al–C 1.96 Å, order 1.05"], "dipole_D": 0.01, "symmetry_number": 6}, "Ru(dmpd)(CH3)": {"spin": "singlet", "reacting_bonds": ["Ru–C 2.05 Å, order 0.91"], "charges_e": ["Ru +0.41"], "dipole_D": 2.42, "symmetry_number": 1}, "Al(dmpd)(CH3)2": {"search": "This form is from a further search, which started from a like molecule's form. It's 15 kJ/mol under the first search's in ωB97M-V, from which the path was sought.", "spin": "singlet", "reacting_bonds": ["Al–C 2.00 Å, order 0.88; summed over that group's 5 donor atoms, 1.50"], "charges_e": ["Al +0.45"], "dipole_D": 2.24, "symmetry_number": 1}}, "reaction_enthalpy_at_298_K_kJ_mol": {"ωB97M-V": 200.7, "PW6B95-D3(BJ)": 192.4, "PBE0-D3(BJ)": 191.2, "r²SCAN-D4": 188.6, "range": "12.1 kJ/mol, 6% of their mean size", "signs": "agree"}, "of_which_zero_point_kJ_mol": -7.3, "reaction_entropy_at_298_K_J_mol_K": 45.7, "ωB97M-V_reaction_free_energy_at_1_bar_kJ_mol": {"100 °C": 183.4, "200 °C": 178.5, "300 °C": 173.5, "400 °C": 168.4}, "paths": [{"whole_spin": "singlet", "tries": 88, "path": "The lowest found. A lower one may exist.", "stages": [{"saddle_between": "the reactants' complex and an intermediate with both the old and the new bonds, by descents in DFT", "imaginary_mode_cm-1": "106i", "enthalpy_over_the_free_reactants_at_298_K_kJ_mol": {"ωB97M-V": 52.9, "PW6B95-D3(BJ)": 45.2, "PBE0-D3(BJ)": 55.8, "r²SCAN-D4": 54.6, "range": "10.6 kJ/mol, 20% of their mean size", "signs": "agree"}, "of_which_zero_point_kJ_mol": 5.4, "entropy_at_298_K_J_mol_K": -191.3, "parting": ["Ru–C 2.10 Å, order 0.58; summed over that group's 5 donor atoms, 2.96", "Al–C 1.99 Å, order 1.00"], "forming": ["Ru–C 3.31 Å, order 0.06", "Al–C 2.35 Å, order 0.35"], "charge_on_the_first_reactants_atoms_e": 0.35, "structure_Å": "Ru 0.00 0.00 0.00; C 1.77 -0.75 1.10; H 2.69 -1.00 0.56; H 1.42 -1.55 1.75; C 1.56 0.61 1.39; C 2.62 1.64 1.09; H 3.25 1.78 1.99; H 2.20 2.62 0.81; H 3.28 1.30 0.28; C 0.26 1.09 1.79; H 0.16 2.18 1.85; C -0.95 0.34 1.84; C -0.98 -1.10 1.71; H -2.01 -1.48 1.75; H -0.31 -1.68 2.35; C -2.24 1.09 2.07; H -2.48 1.06 3.14; H -2.18 2.14 1.76; H -3.07 0.60 1.53; C 0.30 -0.71 -3.21; H -0.77 -0.55 -3.30; H 0.71 -1.56 -3.76; C 1.11 0.09 -2.50; C 2.61 -0.13 -2.52; H 3.01 -0.26 -1.50; H 2.88 -1.02 -3.11; H 3.11 0.75 -2.96; C 0.68 1.21 -1.64; H 1.44 1.98 -1.49; C -0.65 1.61 -1.30; C -1.69 0.64 -1.18; H -2.62 0.97 -0.71; H -1.84 -0.16 -1.91; C -0.87 3.02 -0.82; H -1.14 3.65 -1.68; H -1.70 3.09 -0.10; H 0.03 3.45 -0.36; Al -0.87 -2.79 0.09; C -1.09 -4.15 1.52; H -2.01 -4.03 2.11; H -1.13 -5.15 1.06; H -0.24 -4.17 2.24; C -2.48 -2.62 -1.05; H -2.26 -2.32 -2.09; H -3.23 -1.90 -0.66; H -2.99 -3.60 -1.11; C 0.87 -3.08 -0.82; H 1.43 -2.25 -1.26; H 1.55 -3.61 -0.12; H 0.64 -3.78 -1.64"}, {"no_barrier": "On the potential the free products can fall together into an intermediate with both the old and the new bonds with no barrier. ωB97X-D3(BJ) single points at 18 places on that approach, from +55 to -212 kJ/mol over those molecules in their lowest spins, show none over 4 kJ/mol, though one between two of them wouldn't show, and that functional and basis tend to bind more than ωB97M-V does."}], "lowest_complexes_found": [{"what": "an intermediate with both the old and the new bonds", "enthalpy_over_the_free_reactants_at_298_K_kJ_mol": {"ωB97M-V": -28.7, "PW6B95-D3(BJ)": -29.1, "PBE0-D3(BJ)": -27.9, "r²SCAN-D4": -25.0, "range": "4.1 kJ/mol, 15% of their mean size", "signs": "agree"}, "entropy_at_298_K_J_mol_K": -197.1, "parting": ["Ru–C 2.14 Å, order 0.56; summed over that group's 5 donor atoms, 2.68", "Al–C 2.13 Å, order 0.55"], "forming": ["Ru–C 2.25 Å, order 0.59", "Al–C 2.20 Å, order 0.46"], "other_bonds_between_the_two": ["Ru–Al 2.51 Å, order 0.35"], "charge_on_the_first_reactants_atoms_e": 0.18}, {"what": "the reactants' complex", "enthalpy_over_the_free_reactants_at_298_K_kJ_mol": {"ωB97M-V": -34.2, "PW6B95-D3(BJ)": -33.6, "PBE0-D3(BJ)": -32.6, "r²SCAN-D4": -32.5, "range": "1.7 kJ/mol, 5% of their mean size", "signs": "agree"}, "entropy_at_298_K_J_mol_K": -176.7, "parting": ["Ru–C 2.14 Å, order 0.50; summed over that group's 5 donor atoms, 2.70", "Al–C 1.96 Å, order 1.07"], "forming": ["Ru–C 4.91 Å, order 0.00", "Al–C 2.64 Å, order 0.11; summed over that group's 5 donor atoms, 0.16"], "charge_on_the_first_reactants_atoms_e": 0.18}]}], "rates": {"°C": [200, 300], "log10_rate_constant_cm3_per_molecule_and_s": {"PW6B95-D3(BJ)": [-34.1, -28.4, -24.6, -21.9], "PBE0-D3(BJ)": [-34.0, -28.2, -24.5, -21.8], "r²SCAN-D4": [-33.6, -28.0, -24.3, -21.6]}, "ωB97M-V_log10_chance_per_collision": [-25.8, -19.8, -15.9, -13.2], "ωB97M-V_limited_at_300_°C_by": "the products' parting, so this is only a ceiling, and the need to line up can make the real rate far lower", "ωB97M-V_tunnelling_factor_at_the_highest_saddle": [1.0, 1.0, 1.0, 1.0]}, "run_times": ["search over shapes, conformers and spins, with the learned potential OrbMol-v2, 2 runs (27 to 37 atoms): 108 to 268 s each on 16 vCPUs (AMD EPYC).", "ωB97X-D3(BJ) relaxations and vibrations, and single points in four functionals, in PySCF (37 atoms): 5,352 s on 16 vCPUs (AMD EPYC).", "search over shapes, conformers and spins, with the learned potential OrbMol-v2, 2 runs (13 to 23 atoms): 26 to 104 s each on 4 vCPUs (AMD EPYC).", "ωB97X-D3(BJ) relaxations and vibrations, and single points in four functionals, in PySCF (13 atoms): 320 s on 4 vCPUs (AMD EPYC).", "ωB97X-D3(BJ) relaxations and vibrations, and single points in four functionals, in PySCF, 3 runs (23 to 27 atoms): 1,959 to 3,356 s each on 8 vCPUs (AMD EPYC, Intel Xeon).", "search for a reaction's path, with the learned potential OrbMol-v2 (50 atoms): 2,421 s on 16 vCPUs (Intel Xeon).", "ωB97X-D3(BJ) saddle search and vibrations, and single points in four functionals, in PySCF (50 atoms): 31,789 s on 32 vCPUs (AMD EPYC).", "ωB97X-D3(BJ) single points along a path, in PySCF (50 atoms): 2,773 s on 32 vCPUs (AMD EPYC).", "ωB97X-D3(BJ) relaxation of a complex, its vibrations, and single points in four functionals, in PySCF, 2 runs (50 atoms): 13,047 to 14,087 s each on 32 vCPUs (AMD EPYC)."]}